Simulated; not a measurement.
{"subject": "Diffusion of C as an interstitial along the (110) twin boundary of NiSi (MnP type)", "series": ["Interstitials diffusing along the (110) twin boundary of NiSi (MnP type), in which the moving element changes", "Diffusion of C as an interstitial along grain boundaries of NiSi (MnP type), in which the boundary changes"], "method": "Plane-wave PAW r²SCAN, at a cutoff of 480 eV, with no spin–orbit coupling, zero-point energy, tunnelling or entropy. The periodic cell has 144 sites and one defect, 8.3 Å from its images. Its size is fixed, as are the atoms at its second boundary, 12.5 Å away. The perfect crystal's cell has 96 sites, and meshes that are about as dense. A learned potential proposed the defect's forms and the hops between them, some of several atoms at once, within about 4.5 Å of the boundary. An optimiser of ours then relaxed on r²SCAN's forces the forms that might be lowest, and the forms and saddles of the lowest routes, aiming at 0.03 eV/Å, on 6 k-points and with a Gaussian smearing of 0.25 eV. Those runs had no spin. Hops in which atoms pass from site to site in a ring round the cell, or that take an antisite about half its width from the rest of the defect, were left out. Each relaxed hop was traced from end to end, in steps that move no atom by more than about 1 Å, so a short one may have no points but its ends and its top. No frequencies were calculated. Each energy is a single point on 36 k-points, with a search for lower electronic states, extrapolated from a smearing of 0.15 eV. There the program solves a few k-points and interpolates to the rest, and the search's trials take a coarser mesh. The other methods are such single points on r²SCAN's deciding structures, on 36 k-points, scaled to their own volume of NiSi: PBEsol (390 eV, lengths × 0.9978) and RPBE (390 eV, lengths × 1.0162). Lengths, charges and moments are r²SCAN's. A route is a chain of hops that carries C on without end, at least partly along the named direction, and its migration barrier is its highest point over that defect's lowest form. Each migration barrier counts from the lowest state in its own cell, so where the boundary binds the mover it can have a higher one than the crystal and still carry more.", "known_errors": "In random cases without a gap, a second search, twice as hard and on another potential, changed the easiest direction's value by 0.03 eV on average (2% of the mean value), and by over 0.1 eV in 4 of 32, and the other direction's by 0.02 eV on average (1% of the mean value), and by over 0.1 eV in 3 of 32. In tests, mostly of metals' grain boundaries, a new search in a cell of about twice the area changed the easiest direction's value by 0.15 eV on average (8% of the mean value), and by over 0.1 eV in 7 of 12, and the other direction's by 0.13 eV on average (6% of the mean value), and by over 0.1 eV in 3 of 11. One ordered boundary or interface at 0 K isn't a real one, which is more disordered and has many routes.", "lab_check": "Too few measurements could be compared to pass or fail our migration barriers in conducting compounds. The mean error of r²SCAN was 1.56 eV for 3 loosely measured activation energies of guests in films of TiN (205% of their size, with all of ours too high). Such measurements disagree widely, and a film may have open gaps between its grains.", "clean_boundary": {"method": "r²SCAN", "crystal": "MnP type", "disorientation_deg": 66.63, "energy_J_m2": 0.647, "excess_volume_A": -0.05, "work_of_separation_J_m2": 3.24, "roomiest_hole_radius_A": 1.94, "roomiest_hole_radius_in_the_bulk_A": 1.93, "repeat_in_coincidence_cells": 1, "found_by": "A search of 999 trials on interatomic potentials, ranked by the learned PET-MAD, varied the grains' slide, the boundary's number of atoms and its repeat, at the crystal's composition. r²SCAN relaxed the lowest candidates, and this is the lowest of those that ended soundly, or the simplest that ties with it."}, "in_the_perfect_crystal": [{"defect": "C as an interstitial", "searched": {"PET-MAD": {"starts": 41, "forms": 6, "paths": 120}, "r²SCAN": {"forms": 4, "paths": 4, "further_tops_looked_at": 19}}, "forms": [{"form": "A", "C": {"neighbours_A": {"Si": [1.81, 1.89, 2.3], "Ni": [1.9, 1.93, 1.99]}, "next_atom_beyond_those_A": 2.83, "Voronoi_volume_A3": 8.2, "Bader_charge_e": -2.1}, "over_the_lowest_form_eV": {"r²SCAN": 0.0}}, {"form": "B", "C": {"neighbours_A": {"Si": [1.91, 1.91, 2.12, 2.17], "Ni": [2.02, 2.05]}, "next_atom_beyond_those_A": 3.16, "Voronoi_volume_A3": 9.1, "Bader_charge_e": -2.26}, "atoms_between_sites": ["C", "Ni"], "host_atoms_well_off_their_sites": 1, "over_the_lowest_form_eV": {"r²SCAN": 0.18}}, {"form": "C", "C": {"neighbours_A": {"Ni": [1.83, 1.97], "Si": [1.83, 1.88, 1.96]}, "next_atom_beyond_those_A": 2.87, "Voronoi_volume_A3": 8.4, "Bader_charge_e": -2.24}, "over_the_lowest_form_eV": {"r²SCAN": 0.84}}], "main_hops": [{"hop": 1, "between_forms": ["B", "C"], "atoms_that_move_A": [["C", 1.44], ["Ni", 1.25]], "C_at_the_top": {"neighbours_A": {"Ni": [1.8, 2.0], "Si": [1.8, 1.86]}, "next_atom_beyond_those_A": 2.46, "Voronoi_volume_A3": 9.0, "Bader_charge_e": -1.89}, "top_over_its_two_ends_eV": {"r²SCAN": [0.76, 0.09]}, "top_over_the_lowest_form_eV": {"r²SCAN": 0.93}}, {"hop": 2, "between_forms": ["B", "C"], "atoms_that_move_A": [["C", 1.68], ["Ni", 1.27]], "C_at_the_top": {"neighbours_A": {"Ni": [1.81, 1.89], "Si": [1.83, 1.88]}, "next_atom_beyond_those_A": 2.22, "Voronoi_volume_A3": 8.5, "Bader_charge_e": -2.11}, "top_over_its_two_ends_eV": {"r²SCAN": [0.84, 0.18]}, "top_over_the_lowest_form_eV": {"r²SCAN": 1.02}}], "lowest_route_in_any_direction": {"hops_in_a_repeat": 4, "repeat_A": 5.11, "highest_hop": 2, "migration_barrier_eV": {"r²SCAN": 1.02, "PBEsol": 0.94, "RPBE": 0.89}}}], "at_the_boundary": [{"defect": "C as an interstitial", "searched": {"PET-MAD": {"starts": 124, "forms": 48, "paths": 670}, "r²SCAN": {"forms": 12, "paths": 10, "further_tops_looked_at": 35}}, "forms": [{"form": "A", "C": {"height_A": 2.49, "neighbours_A": {"Si": [1.84, 1.89, 2.01], "Ni": [1.96, 1.99, 2.07]}, "next_atom_beyond_those_A": 2.95, "Voronoi_volume_A3": 8.3, "Bader_charge_e": -2.32}, "over_the_lowest_form_eV": {"r²SCAN": 0.0}}, {"form": "B", "C": {"height_A": 0.1, "neighbours_A": {"Si": [1.81, 1.86, 1.96], "Ni": [2.02, 2.04, 2.18]}, "next_atom_beyond_those_A": 2.91, "Voronoi_volume_A3": 8.3, "Bader_charge_e": -2.34}, "over_the_lowest_form_eV": {"r²SCAN": 0.1}}, {"form": "C", "C": {"height_A": 0.19, "neighbours_A": {"Si": [1.83, 1.84], "Ni": [1.87, 1.95, 1.96]}, "next_atom_beyond_those_A": 2.83, "Voronoi_volume_A3": 8.4, "Bader_charge_e": -1.97}, "over_the_lowest_form_eV": {"r²SCAN": 0.35}}, {"form": "D", "C": {"height_A": 1.08, "neighbours_A": {"Si": [1.8, 1.92], "Ni": [1.88, 1.92, 1.98]}, "next_atom_beyond_those_A": 2.7, "Voronoi_volume_A3": 8.4, "Bader_charge_e": -1.94}, "over_the_lowest_form_eV": {"r²SCAN": 0.47}}, {"form": "E", "C": {"height_A": 2.23, "neighbours_A": {"Si": [1.82, 1.89, 1.91], "Ni": [1.88, 1.89]}, "next_atom_beyond_those_A": 2.86, "Voronoi_volume_A3": 8.7, "Bader_charge_e": -2.4}, "atoms_between_sites": ["C", "Ni"], "host_atoms_well_off_their_sites": 1, "over_the_lowest_form_eV": {"r²SCAN": 0.67}}, {"form": "F", "C": {"height_A": 0.91, "neighbours_A": {"Si": [1.82, 1.85, 2.04], "Ni": [1.99, 2.07, 2.13, 2.17]}, "next_atom_beyond_those_A": 2.94, "Voronoi_volume_A3": 7.4, "Bader_charge_e": -2.28}, "over_the_lowest_form_eV": {"r²SCAN": 0.78}}, {"form": "G", "C": {"height_A": 1.52, "neighbours_A": {"Si": [1.87, 1.95, 2.07], "Ni": [2.0, 2.06, 2.07]}, "next_atom_beyond_those_A": 2.69, "Voronoi_volume_A3": 8.6, "Bader_charge_e": -2.06}, "atoms_between_sites": ["C", "Ni"], "host_atoms_well_off_their_sites": 1, "over_the_lowest_form_eV": {"r²SCAN": 1.21}}], "main_hops": [{"hop": 1, "between_forms": ["A", "E"], "atoms_that_move_A": [["C", 1.74]], "C_at_the_top": {"height_A": 2.5, "neighbours_A": {"Si": [1.82, 1.92, 2.09], "Ni": [1.83, 2.21]}, "next_atom_beyond_those_A": 2.49, "Voronoi_volume_A3": 9.2, "Bader_charge_e": -2.05}, "top_over_its_two_ends_eV": {"r²SCAN": [1.34, 0.66]}, "top_over_the_lowest_form_eV": {"r²SCAN": 1.34}}, {"hop": 2, "between_forms": ["C", "D"], "atoms_that_move_A": [["C", 2.43]], "C_at_the_top": {"height_A": 0.61, "neighbours_A": {"Si": [1.82, 1.87, 2.11], "Ni": [2.0, 2.27, 2.29, 2.37]}, "next_atom_beyond_those_A": 2.64, "Voronoi_volume_A3": 8.3, "Bader_charge_e": -2.13}, "top_over_its_two_ends_eV": {"r²SCAN": [0.99, 0.87]}, "top_over_the_lowest_form_eV": {"r²SCAN": 1.34}}, {"hop": 3, "between_forms": ["F", "E"], "atoms_that_move_A": [["C", 1.86], ["Ni", 0.91]], "C_at_the_top": {"height_A": 1.72, "neighbours_A": {"Ni": [1.82, 1.87], "Si": [1.82, 1.84]}, "next_atom_beyond_those_A": 2.3, "Voronoi_volume_A3": 8.4, "Bader_charge_e": -2.08}, "top_over_its_two_ends_eV": {"r²SCAN": [0.6, 0.7]}, "top_over_the_lowest_form_eV": {"r²SCAN": 1.38}}, {"hop": 4, "between_forms": ["G", "A"], "atoms_that_move_A": [["C", 1.39]], "C_at_the_top": {"height_A": 1.81, "neighbours_A": {"Si": [1.88, 1.91, 2.01], "Ni": [1.95, 2.07]}, "next_atom_beyond_those_A": 2.65, "Voronoi_volume_A3": 9.0, "Bader_charge_e": -2.1}, "top_over_its_two_ends_eV": {"r²SCAN": [0.22, 1.42]}, "top_over_the_lowest_form_eV": {"r²SCAN": 1.42}}], "lowest_route_along_[001]": {"hops_in_a_repeat": 12, "repeat_A": {"[001]": 5.57, "[1-10]": 6.11}, "highest_hop": 4, "migration_barrier_eV": {"r²SCAN": 1.42, "PBEsol": 1.41, "RPBE": 1.2}}, "lowest_route_along_[1-10]": {"hops_in_a_repeat": 12, "repeat_A": {"[001]": 5.57, "[1-10]": 6.11}, "highest_hop": 4, "migration_barrier_eV": {"r²SCAN": 1.42, "PBEsol": 1.41, "RPBE": 1.2}}}], "result": {"in the perfect crystal": {"migration_barrier_eV": {"r²SCAN": 1.02, "PBEsol": 0.94, "RPBE": 0.89}}, "along [001]": {"migration_barrier_eV": {"r²SCAN": 1.42, "PBEsol": 1.41, "RPBE": 1.2}}, "along [1-10]": {"migration_barrier_eV": {"r²SCAN": 1.42, "PBEsol": 1.41, "RPBE": 1.2}}, "segregation_energy_eV_negative_if_bound": {"r²SCAN": -0.74, "PBEsol": -0.73, "RPBE": -0.67}, "easiest_top_over_the_lowest_state_in_the_perfect_crystal_eV": {"r²SCAN": 0.68, "PBEsol": 0.68, "RPBE": 0.53}, "easiest_direction_less_the_perfect_crystal_eV": {"r²SCAN": 0.4, "PBEsol": 0.47, "RPBE": 0.3}, "agreement": "The methods agree on the sign. In r²SCAN, PBEsol and RPBE the migration barrier is higher along the boundary. They span 0.17 eV, or 36% of the largest.", "with_the_segregation_energy_counted": {"about": "That difference plus the segregation energy is the change in the activation energy of the flux that this defect carries, while it's dilute and in equilibrium with the perfect crystal. A strongly bound one soon fills its sites, and then gains less. Another defect may carry more.", "easiest_direction_less_the_perfect_crystal_eV": {"r²SCAN": -0.34, "PBEsol": -0.26, "RPBE": -0.36}, "agreement": "The methods agree on the sign. In r²SCAN, PBEsol and RPBE that flux has a lower activation energy along the boundary. They span 0.10 eV, or 28% of the largest."}, "log10_rates": {"about": "The common logarithm of (kT/h) exp(−E/kT), per second, with that migration barrier as E. The prefactor is assumed, and entropies and correlation are left out, so it may be off by a few powers of ten. It's for a defect that is already there.", "at_100_C": {"easiest direction": {"r²SCAN": -6.3, "PBEsol": -6.2, "RPBE": -3.3, "spread": 3.0}, "perfect crystal": {"r²SCAN": -0.9, "PBEsol": 0.2, "RPBE": 0.9, "spread": 1.8}}, "at_400_C": {"easiest direction": {"r²SCAN": 2.5, "PBEsol": 2.6, "RPBE": 4.2, "spread": 1.7}, "perfect crystal": {"r²SCAN": 5.5, "PBEsol": 6.1, "RPBE": 6.5, "spread": 1.0}}}}, "structures": {"of": "C as an interstitial, at the boundary, relaxed in r²SCAN", "cell_A": [[5.5689, 6.1081, 0.0], [-5.5689, 6.1081, 0.0], [0.0, 0.0, 25.0817]], "boundary_at_z_A": 12.54, "symbols": "Ni Si Si Ni Ni Si Si Ni Ni Si Si Ni Ni Si Si Ni Ni Si Si Ni Ni Si Si Ni Si Ni Ni Si Si Ni Ni Si Si Ni Ni Si Si Ni Ni Si Si Ni Ni Si Si Ni Ni Si Si Ni Ni Si Si Ni Ni Si Si Ni Ni Si Si Ni Ni Si Si Ni Ni Si Si Ni Ni Si Si Ni Ni Si Si Ni Ni Si Si Ni Ni Si Si Ni Ni Si Si Ni Ni Si Si Ni Ni Si Si Ni Ni Si Si Ni Ni Si Si Ni Ni Si Si Ni Ni Si Si Ni Ni Si Si Ni Ni Si Si Ni Ni Si Si Ni Ni Si Si Ni Ni Si Si Ni Ni Si Si Ni Ni Si Si Ni Ni Si C", "lowest_form_A": [[5.26, 5.53, 0.01], [4.61, 3.31, 0.41], [3.81, 0.9, 0.97], [3.11, 4.83, 1.3], [0.39, 1.62, 1.34], [0.95, 5.47, 1.93], [3.74, 2.42, 23.15], [3.17, 4.68, 23.75], [0.33, 1.78, 23.78], [1.02, 3.96, 24.11], [1.82, 0.26, 24.67], [2.47, 2.48, 25.08], [5.26, 11.64, 0.01], [4.61, 9.42, 0.41], [3.81, 7.01, 0.97], [3.11, 10.94, 1.3], [0.39, 7.73, 1.34], [0.95, 11.58, 1.93], [3.74, 8.52, 23.15], [3.17, 10.78, 23.75], [0.33, 7.89, 23.78], [1.02, 10.06, 24.11], [1.82, 6.37, 24.67], [2.47, 8.59, 25.08], [1.88, 3.09, 2.23], [5.21, 3.77, 2.72], [2.44, 0.8, 2.86], [4.65, 1.55, 3.26], [3.72, 5.18, 3.61], [0.33, 5.94, 4.15], [3.11, 2.96, 4.18], [0.92, 3.68, 4.63], [1.83, 1.26, 5.08], [5.21, 1.99, 5.52], [2.42, 5.11, 5.53], [4.62, 5.85, 6.08], [3.68, 3.41, 6.42], [0.29, 4.08, 6.92], [3.11, 1.13, 6.98], [0.91, 1.85, 7.45], [1.73, 5.53, 7.76], [5.16, 0.12, 8.32], [2.44, 3.26, 8.37], [4.65, 3.85, 8.78], [3.68, 1.53, 9.28], [0.32, 2.31, 9.69], [3.0, 5.52, 9.56], [0.86, 6.05, 10.28], [1.89, 3.72, 10.61], [2.42, 1.41, 11.23], [5.57, 4.05, 11.53], [4.59, 2.03, 11.61], [3.91, 5.61, 11.76], [3.15, 3.57, 12.56], [0.34, 0.56, 12.6], [1.0, 2.78, 12.99], [1.9, 5.22, 13.47], [2.52, 1.27, 13.86], [5.22, 4.5, 13.96], [4.69, 0.64, 14.49], [3.71, 3.03, 14.82], [0.39, 2.36, 15.31], [3.14, 5.33, 15.4], [0.95, 4.59, 15.83], [1.89, 0.95, 16.2], [5.26, 0.19, 16.73], [2.47, 3.18, 16.76], [4.64, 2.45, 17.24], [3.74, 4.89, 17.64], [0.36, 4.15, 18.1], [3.14, 1.02, 18.15], [0.94, 0.31, 18.63], [1.88, 2.75, 19.02], [5.25, 2.03, 19.52], [2.46, 5.02, 19.56], [4.66, 4.29, 20.0], [3.74, 0.61, 20.44], [0.36, 6.0, 20.9], [3.14, 2.87, 20.92], [0.94, 2.11, 21.46], [1.89, 4.58, 21.81], [5.25, 3.84, 22.22], [2.44, 0.7, 22.36], [4.68, 0.03, 22.85], [1.88, 9.2, 2.23], [5.21, 9.88, 2.72], [2.45, 6.91, 2.86], [4.66, 7.65, 3.27], [3.71, 11.29, 3.62], [0.33, 12.04, 4.16], [3.12, 9.06, 4.18], [0.94, 9.78, 4.62], [1.84, 7.37, 5.09], [5.21, 8.1, 5.52], [2.43, 11.22, 5.55], [4.61, 11.93, 6.05], [3.67, 9.48, 6.44], [0.32, 10.23, 6.9], [3.08, 7.21, 7.02], [0.88, 7.97, 7.44], [1.85, 11.64, 7.84], [5.24, 6.26, 8.34], [2.4, 9.4, 8.34], [4.63, 10.14, 8.91], [3.66, 7.74, 9.26], [0.35, 8.3, 9.71], [3.08, 11.51, 9.81], [0.91, 12.21, 10.34], [2.02, 9.63, 10.61], [2.46, 7.41, 11.27], [5.28, 10.38, 11.27], [4.58, 8.18, 11.62], [3.78, 11.9, 12.17], [3.16, 9.67, 12.6], [0.36, 6.59, 12.56], [1.0, 8.82, 13.07], [1.8, 11.29, 13.52], [2.47, 7.42, 13.98], [5.26, 10.59, 13.91], [4.65, 6.76, 14.48], [3.74, 9.15, 14.83], [0.37, 8.46, 15.35], [3.16, 11.44, 15.43], [0.96, 10.7, 15.84], [1.88, 7.04, 16.24], [5.25, 6.3, 16.73], [2.47, 9.28, 16.77], [4.66, 8.55, 17.22], [3.74, 10.99, 17.65], [0.36, 10.26, 18.1], [3.15, 7.14, 18.16], [0.95, 6.42, 18.64], [1.87, 8.86, 19.03], [5.25, 8.14, 19.52], [2.46, 11.12, 19.56], [4.66, 10.4, 20.0], [3.74, 6.72, 20.45], [0.36, 12.1, 20.89], [3.14, 8.98, 20.93], [0.94, 8.22, 21.46], [1.89, 10.69, 21.81], [5.25, 9.95, 22.22], [2.44, 6.81, 22.36], [4.68, 6.14, 22.85], [4.86, 5.16, 10.05]], "top_of_the_easiest_route_A": [[5.26, 5.53, 0.01], [4.61, 3.31, 0.41], [3.81, 0.9, 0.97], [3.11, 4.83, 1.3], [0.39, 1.62, 1.34], [0.95, 5.47, 1.93], [3.74, 2.42, 23.15], [3.17, 4.68, 23.75], [0.33, 1.78, 23.78], [1.02, 3.96, 24.11], [1.82, 0.26, 24.67], [2.47, 2.48, 25.08], [5.26, 11.64, 0.01], [4.61, 9.42, 0.41], [3.81, 7.01, 0.97], [3.11, 10.94, 1.3], [0.39, 7.73, 1.34], [0.95, 11.58, 1.93], [3.74, 8.52, 23.15], [3.17, 10.78, 23.75], [0.33, 7.89, 23.78], [1.02, 10.06, 24.11], [1.82, 6.37, 24.67], [2.47, 8.59, 25.08], [1.88, 3.09, 2.23], [5.21, 3.78, 2.72], [2.44, 0.81, 2.86], [4.65, 1.56, 3.26], [3.71, 5.2, 3.62], [0.34, 5.97, 4.15], [3.12, 2.98, 4.18], [0.94, 3.71, 4.62], [1.83, 1.29, 5.07], [5.21, 2.03, 5.51], [2.43, 5.15, 5.55], [4.61, 5.88, 6.05], [3.7, 3.44, 6.43], [0.33, 4.18, 6.9], [3.11, 1.18, 6.97], [0.92, 1.94, 7.42], [1.82, 5.6, 7.84], [5.21, 0.23, 8.28], [2.42, 3.36, 8.34], [4.62, 4.13, 8.85], [3.71, 1.67, 9.2], [0.3, 2.42, 9.65], [3.11, 5.55, 9.74], [0.88, 6.26, 10.26], [1.8, 3.87, 10.57], [2.33, 1.61, 11.07], [5.23, 4.49, 11.17], [4.56, 2.34, 11.47], [3.67, 6.0, 12.06], [3.1, 3.81, 12.45], [0.23, 0.58, 12.44], [1.19, 2.62, 13.07], [1.69, 5.22, 13.46], [3.48, 1.52, 13.29], [5.31, 4.59, 13.91], [4.83, 0.33, 14.58], [3.82, 3.12, 14.84], [0.31, 2.3, 15.4], [3.09, 5.26, 15.36], [0.91, 4.52, 15.81], [1.89, 0.82, 16.17], [5.24, 0.13, 16.78], [2.47, 3.12, 16.76], [4.66, 2.39, 17.18], [3.73, 4.84, 17.62], [0.37, 4.08, 18.1], [3.13, 0.98, 18.11], [0.91, 0.26, 18.62], [1.89, 2.69, 19.02], [5.24, 2.0, 19.5], [2.46, 4.97, 19.54], [4.66, 4.26, 19.99], [3.73, 0.58, 20.44], [0.35, 5.97, 20.9], [3.14, 2.84, 20.92], [0.94, 2.09, 21.46], [1.9, 4.57, 21.81], [5.25, 3.83, 22.22], [2.45, 0.69, 22.36], [4.68, 0.02, 22.85], [1.88, 9.2, 2.23], [5.21, 9.89, 2.72], [2.44, 6.92, 2.86], [4.65, 7.67, 3.26], [3.72, 11.31, 3.61], [0.33, 12.07, 4.15], [3.12, 9.09, 4.18], [0.94, 9.82, 4.62], [1.84, 7.4, 5.07], [5.21, 8.14, 5.51], [2.43, 11.26, 5.54], [4.61, 11.99, 6.03], [3.7, 9.55, 6.43], [0.32, 10.28, 6.9], [3.11, 7.3, 6.98], [0.92, 8.04, 7.42], [1.78, 11.72, 7.8], [5.19, 6.36, 8.3], [2.42, 9.47, 8.34], [4.61, 10.22, 8.81], [3.68, 7.78, 9.25], [0.34, 8.52, 9.63], [3.1, 11.66, 9.66], [0.88, 12.31, 10.23], [1.84, 9.96, 10.61], [2.39, 7.7, 11.16], [5.19, 10.62, 11.08], [4.62, 8.44, 11.63], [3.61, 11.96, 11.88], [3.11, 9.83, 12.56], [0.22, 6.78, 12.52], [1.0, 9.02, 12.91], [1.94, 11.74, 13.68], [2.38, 7.38, 13.82], [5.25, 10.38, 13.82], [4.55, 6.76, 14.43], [3.66, 9.05, 14.78], [0.38, 8.43, 15.24], [3.24, 11.21, 15.52], [1.0, 10.62, 15.82], [1.84, 6.99, 16.18], [5.25, 6.22, 16.67], [2.48, 9.18, 16.79], [4.64, 8.48, 17.26], [3.74, 10.9, 17.72], [0.36, 10.21, 18.08], [3.12, 7.08, 18.13], [0.94, 6.37, 18.65], [1.86, 8.81, 19.03], [5.25, 8.1, 19.53], [2.45, 11.1, 19.57], [4.66, 10.36, 20.02], [3.72, 6.68, 20.43], [0.35, 12.08, 20.89], [3.13, 8.94, 20.93], [0.93, 8.2, 21.45], [1.89, 10.68, 21.82], [5.25, 9.94, 22.23], [2.44, 6.8, 22.36], [4.68, 6.13, 22.85], [-3.72, 7.52, 14.35]]}, "run_times": ["search for forms and paths on the learned potential PET-MAD (145 atoms): 5,871 s on 16 vCPUs (AMD EPYC).", "r²SCAN relaxations of forms, paths and saddles in the DFT code, 46 runs (97 to 145 atoms): 145 to 2,274 s each on 8 vCPUs (AMD EPYC, Intel Xeon).", "search for forms and paths on the learned potential PET-MAD, 22 runs (97 to 145 atoms): 3 to 1,156 s each on 8 vCPUs (AMD EPYC, Intel Xeon).", "r²SCAN single point, with a search for lower electronic states, in the DFT code, 11 runs (145 atoms): 36 to 43 s each on one H100.", "PBEsol stresses of the perfect crystal, for its lattice, in the DFT code (8 atoms): 54 s on 16 vCPUs (AMD EPYC).", "PBEsol single point, with a search for lower electronic states, in the DFT code, 4 runs (144 to 145 atoms): 22 to 29 s each on one H100.", "RPBE stresses of the perfect crystal, for its lattice, in the DFT code (8 atoms): 49 s on 16 vCPUs (AMD EPYC).", "RPBE single point, with a search for lower electronic states, in the DFT code, 4 runs (144 to 145 atoms): 20 to 27 s each on one H100.", "r²SCAN single point, with a search for lower electronic states, in the DFT code (144 atoms): 32 s on one H200.", "r²SCAN single point, with a search for lower electronic states, in the DFT code, 6 runs (96 to 97 atoms): 413 to 1,349 s each on 8 vCPUs (AMD EPYC, Intel Xeon).", "PBEsol single point, with a search for lower electronic states, in the DFT code, 3 runs (96 to 97 atoms): 199 to 574 s each on 8 vCPUs (AMD EPYC, Intel Xeon).", "RPBE single point, with a search for lower electronic states, in the DFT code, 3 runs (96 to 97 atoms): 241 to 624 s each on 8 vCPUs (AMD EPYC, Intel Xeon)."]}